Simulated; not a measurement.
{"film": "amorphous Ga–Zn oxide (Ga:Zn = 2:1)", "defect": "an added N₂ molecule", "series": "N₂ molecules in amorphous Ga–Zn oxide (Ga:Zn = 2:1), from site to site", "method": "Plane-wave PAW DFT in our DFT code, at the one k-point (¼, ¼, ¼) and at the film's own fixed lattice. r²SCAN found the structures, with the middle of a smooth cutoff at 330 eV in the searches and then at 540 eV. HSE06, DD-PBE0 and HISS are single points at those structures, at 510 eV. DD-PBE0 has 1/ε∞ = 0.313 of exact exchange, by the film's calculated ε∞, and HISS is a double range-separated hybrid. An even number of electrons was relaxed without spin, and then tested for a lower magnetic state in r²SCAN, but not in the hybrids. \"HSE06, relaxed\" is no single point, but has each structure converged again in HSE06. At each charge DFT relaxed starting structures about the site. Where a first round of those gave a form of the wanted sort, with an even number of electrons, a learned potential proposed more. The lowest form of that sort was taken, which needn't be the lowest in the cell. Where hops were searched, it then settled, step by step, into any lower minimum that it reaches with its charge kept, either over less than 0.2 eV or, if that minimum is no hop away, by a way no higher than its lowest hop. The film wasn't annealed about it. Only whole, neutral N₂ was searched. The first starts lay within about 3.5 Å of the chosen O, and were followed wherever they relaxed to. No dispersion correction was added, which would lower a molecule's energy in the film. Its turning and rattling are treated as harmonic vibrations, which is crude in a wide void. A hop moves the defect by over 1.5 Å, or changes which anions are bonded to each other. It keeps its charge all the way, and in r²SCAN has a barrier back of at least 0.15 eV. Ways on which the charge leaves for a band weren't aimed at, and don't count. A hop may only cross the void that it's in, and leaving that can take several times as much, so the lowest doesn't show how mobile it is. It starts beside its cell's widest void, so the barriers to leaving that are probably higher than those between narrower places. A hop's barrier is r²SCAN's highest saddle over the start, with no zero-point energy or correction for images. Where it has several, those within 0.1 eV of that one were tested too, and some lower ones, as where its prefactor is large. Its rate adds the waiting time over any of them that lengthens the wait by a quarter or more in some method. An untested one may still be the slowest. A rate is along that one way, and counts no time in any minimum but the start. A hop's end may fall further. A single hop may be undone, so these aren't the activation energies of diffusion. Climbing-image nudged elastic bands (NEBs) ran towards the likeliest neighbouring minima. A saddle was sought at each hump, and any that converged was relaxed down both sides, until saddles, or NEBs with no hump, joined the two ends, or a few rounds had run. The lowest hops found are given, with each sort of end in turn. Rates are from harmonic transition-state theory with quantum modes and no thermal expansion, times Skodje and Truhlar's tunnelling factor for a parabolic barrier. A prefactor is one saddle's rate divided by exp(−barrier/kT), so it includes the zero-point energy, which the barrier leaves out. Every method's rate has r²SCAN's prefactor, in which any other mode within 15 cm⁻¹ of zero counts as 15. The modes are the whole cell's, at the lower cutoff. Structures and charges are r²SCAN's. A way that was still unjoined after a few rounds of NEBs was dropped, unless those put it under every joined hop, in which case more were run. In, Ga and Zn count as bonded to O, F or N within 2.65, 2.35 and 2.5 Å, and to Cl within 0.35 more. Two anions are bonded within 2.1 Å, or 2.3 with Cl. A metal's count of O leaves out an added O₂. Its bond to O is broken or made if it passes that length by 0.15 Å on both sides.", "film's_making": "The film is modelled by 8 cubic, periodic and stoichiometric cells of 168 atoms, with no surface and no hydrogen of their own. A learned potential cooled each from a melt, at 10 K/ps from 1,900 to 700 K, at no pressure. r²SCAN relaxed the cells to zero pressure, though a cube keeps a shear stress of about 1 GPa, and aged them: it put a vacancy (neutral, and +2) or a proton at each O, or a hydride beside each metal atom, relaxed, undid that and relaxed again, and kept any form that was over 0.04 eV lower with no O–O or metal–metal bond. A wider search can still find lower ones. A sputtered or ALD film isn't made so, and its structure may differ.", "known_errors": "At 14 sites of seven such defects in two compositions, r²SCAN's search was repeated with about twice the starts and paths. Two, of F and Cl in an O's place, found lower starts and hadn't ended. Of the others' 14 lowest barriers, eight stayed within 0.05 eV, and six fell, by 3 to 23%, so a lower hop is often missed. Converged again in cells four times as large, in r²SCAN at the lower cutoff, 13 barriers moved by 0.06 eV (root mean square; 4% of their mean), and one of them by about 20%. Another, which moves 26 atoms, didn't converge there. At the same structures, 94 r²SCAN barriers, none of them O₂'s, differed in VASP by 0.05 eV (root mean square; 4% of their mean), and the oxide ion's by 9%. Against the RPA at the same structures, 131 barriers of F, Cl, N₂ and the oxide ion differed by 8% in r²SCAN, 4% in HSE06, 5% in DD-PBE0 and 14% in HISS (root mean squares, over their mean of 1.3 eV). These defects' prefactors weren't tested, and nor was the harmonic approximation.", "lab_check": "We know of no measured barrier or rate that is surely this defect's, so these values are unchecked.", "cell": {"atoms": "Ga48 Zn24 O96", "side_Å": 12.94, "film's_density_g/cm³": 5.08}, "site": "cell 8, site 104, an O that was chosen beside its cell's widest void", "charges": [{"charge": "0", "start": {"it_is": "an N₂ molecule", "bonds": ["N–N at 1.095 Å"], "its_anions": [{"atom": "N", "its_metals_(and_how_many_O_each_has)": "none", "Bader_charge_e": -0.03}, {"atom": "N", "its_metals_(and_how_many_O_each_has)": "Zn at 2.50 Å (4 O)", "Bader_charge_e": -0.06}]}, "search": "12 relaxations at neighbouring places, 20 NEBs and 13 saddles, some of which may be the same", "hops": [{"hop": "N₂ moves to another place", "its_move_Å": 3.98, "saddles_on_the_way": 1, "film's_change": {"furthest_move": "N by 4.05 Å", "move_over_0.5_Å": "2 N"}, "saddle": {"its_unstable_mode_moves_most": "N", "bonds": ["N–N at 1.094 Å"], "its_anions": [{"atom": "N", "its_metals_(and_how_many_O_each_has)": "none", "Bader_charge_e": -0.07}, {"atom": "N", "its_metals_(and_how_many_O_each_has)": "none", "Bader_charge_e": 0.0}], "atoms_within_3.5_Å_of_the_moving_N_xyz": "N 0.00 0.00 0.00; N -0.65 0.77 -0.42; O 1.54 0.28 -2.01; O -2.36 -1.11 0.14; O 0.95 2.47 0.69; Zn 1.32 2.13 -1.44; O -1.58 1.14 2.26; O 0.25 -2.69 1.35; Ga -1.95 -1.67 -1.63; Ga -1.55 -2.29 1.32; Zn -2.92 0.65 1.01; O -0.45 -2.75 -1.50; Ga -0.37 2.49 1.98; Zn 2.99 -0.64 -1.11; O -1.28 -0.51 -2.96; Ga 0.85 -3.16 -0.30; Ga 2.54 1.82 1.29; Ga 0.59 -0.51 -3.31; O 2.51 -2.36 -0.46", "imaginary_wavenumber_cm⁻¹": 80}, "end": {"it_is": "an N₂ molecule", "bonds": ["N–N at 1.094 Å"], "its_anions": [{"atom": "N", "its_metals_(and_how_many_O_each_has)": "none", "Bader_charge_e": 0.03}, {"atom": "N", "its_metals_(and_how_many_O_each_has)": "none", "Bader_charge_e": -0.11}]}, "end_over_the_start_eV": {"r²SCAN": 0.3, "HSE06": 0.3, "DD-PBE0": 0.29, "HISS": 0.29, "HSE06, relaxed": 0.29}, "barrier_eV": {"r²SCAN": 0.8, "HSE06": 0.77, "DD-PBE0": 0.76, "HISS": 0.72, "HSE06, relaxed": 0.77}, "barrier's_range_across_methods": {"eV": 0.07, "percent_of_their_mean": 10}, "zero-point_change_eV": 0.02, "rates": {"100 °C": {"prefactor_THz": 2.6, "log10_of_the_rate_per_second": {"r²SCAN": 1.7, "HSE06": 2.0, "DD-PBE0": 2.1, "HISS": 2.6, "HSE06, relaxed": 1.9}, "range_in_decades": 1.0}, "250 °C": {"prefactor_THz": 2.9, "log10_of_the_rate_per_second": {"r²SCAN": 4.8, "HSE06": 5.0, "DD-PBE0": 5.1, "HISS": 5.5, "HSE06, relaxed": 5.0}, "range_in_decades": 0.7}, "400 °C": {"prefactor_THz": 3.1, "log10_of_the_rate_per_second": {"r²SCAN": 6.5, "HSE06": 6.7, "DD-PBE0": 6.8, "HISS": 7.1, "HSE06, relaxed": 6.7}, "range_in_decades": 0.5}}}], "barriers_of_the_other_hops_that_were_found,_in_r²SCAN_at_the_lower_cutoff_eV": [0.97, 2.23, 2.99], "notes": ["r²SCAN's search also met a minimum 0.19 eV under the start, with the defect 0.1 Å away and 7 of the atoms moved by over 0.5 Å."]}], "note_on_the_runs": "A run of rough relaxations has up to four, with the time of all and the steps of the longest.", "run_times": ["rough r²SCAN relaxations of a search, in our DFT code, 3 runs (170 atoms): 1,086 to 1,592 s each on 4 vCPUs (Intel Xeon).", "rough r²SCAN bands, with their saddles and descents, in our DFT code, 20 runs (170 atoms): 180 to 4,106 s each on 4 vCPUs (AMD EPYC, AMD EPYC 9755, Intel Xeon).", "r²SCAN saddle search and single point, in our DFT code (170 atoms): 300 s on 8 vCPUs (AMD EPYC 9755).", "single points in HSE06, DD-PBE0, HISS, with the search for lower states, in our DFT code, 2 runs (170 atoms): 38 to 39 s each on one H100.", "HSE06 saddle search and single point, in our DFT code (170 atoms): 30 s on one H100.", "r²SCAN relaxation and single point, in our DFT code (170 atoms): 264 s on 8 vCPUs (AMD EPYC 9755).", "HSE06 relaxation and single point, in our DFT code (170 atoms): 23 s on one H100.", "the whole cell's rough r²SCAN force constants, by finite differences, in our DFT code, 2 runs (170 atoms): 207 to 222 s each on one H100."]}